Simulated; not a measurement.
{"material": "I4/m Ga₂Te₅(121) on I-42d CdSnAs₂(100)", "family": "junctions of semiconductors and insulators", "design": {"substrate": "CdSnAs2", "film": "Ga2Te5", "fit": 1}, "method": "One abrupt interface between two stoichiometric slabs in vacuum, at 0 K, with the film strained to the substrate. Indices are on the axes of each space group's standard setting. Each crystal was relaxed beforehand in r²SCAN+rVV10 in VASP. The learned potential PET-MAD ranked its faces and endings, and with D3 chose the arrangement, and but for magnetic metals and some other magnets set the film's thinning and inner displacements and each slab's far face, which DFT holds as they are. r²SCAN+rVV10 in our DFT code (PAW, 480 eV, dipole correction) relaxed up to 6 Å on each side of the interface, and the same atoms of each slab alone, for up to three pairs of endings. The values are those of the pair with the highest work of separation less the cost of its two cuts, which is the potential's less what the bare slabs gain in DFT. Band edges are those of the unstrained bulk crystals in HSE06, plus any spin–orbit shift from r²SCAN in VASP, lined up by the atoms' potentials in each slab's middle, and followed to the interface along any field there.", "check_against_measurements": {"summary": "The valence offsets were compared with published measurements on 103 pairs, whatever face was measured, and the conduction offsets on 40, many of them derived from measured gaps. They were 0.91 and 0.93 eV off (root mean square). Half of the valence offsets were within 0.38 eV, but 19 missed by over 1 eV, and the worst by 3.9 eV. Sorted afterwards, those with a face that is said to be made neutral by a partly filled plane, or with a warning of a field, did no better than predicting no change, and those with a gap of over 6 eV were about 1.2 eV off. The work and the dipole are unchecked. About a fifth of the library was added after this comparison: most of its magnets, ordered alloys and semimetals, every crystal of over 24 atoms, and those with Pr, Nd or a noble gas.", "properties": {"valence offset": {"bar": "missed, with a mean error in a change of 0.92 eV, against a bar of 0.35 and 1.76 for predicting no change", "least_change_taken_as_resolved": "0.95 eV"}, "conduction offset": {"bar": "missed, with a mean error in a change of 0.70 eV, against a bar of 0.35 and 1.42 for predicting no change", "least_change_taken_as_resolved": "0.95 eV"}}}, "warnings": ["Nothing tests how far the two crystals would react in time, or whether this interface could be grown. Other faces, endings or oxygen contents can give very different values."], "caution": "Some of these results are doubtful; see the notes after them.", "substrate": {"formula": "CdSnAs2", "space_group": "I-42d", "lattice_lengths_A": [6.121, 6.121, 11.989], "face": "(100)", "cells_in_the_ending": 1, "outer_planes_before_relaxing": "As₂, Cd₂Sn₂ at 1.5 Å (the cut goes through a plane of As₄, and leaves it partly filled, with As₂)", "on_the_relaxed_bare_face": "each element's outermost atom lies at a depth of 0.0 Å for As, 1.6 Å for Sn and 1.8 Å for Cd", "hse06_gap_eV": 0.19, "r2scan_rvv10_gap_without_spin_orbit_coupling_eV": 0.05, "spin_orbit_coupling_included": true, "bare_ionisation_energy_eV": 4.97, "bare_electron_affinity_eV": 4.78}, "film": {"formula": "Ga2Te5", "space_group": "I4/m", "lattice_lengths_A": [8.016, 8.016, 6.861], "face": "(121)", "cells_in_the_ending": 1, "outer_planes_before_relaxing": "Ga, Te at 0.3 Å, Te₃ at 0.8 Å, Te at 1.3 Å", "on_the_relaxed_bare_face": "each element's outermost atom lies at a depth of 0.0 Å for Te and 0.7 Å for Ga", "note": "The lattice lengths are the unstrained crystal's, and the bare levels the strained film's.", "hse06_gap_eV": 1.5, "r2scan_rvv10_gap_without_spin_orbit_coupling_eV": 1.18, "spin_orbit_coupling_included": true, "bare_ionisation_energy_eV": 5.81, "bare_electron_affinity_eV": 4.31}, "fit": "2 cells of Ga₂Te₅(121) on 2 of CdSnAs₂(100), with [11-3] along [010], in 146.8 Å² and 226 atoms; the film is strained by +4.3% and +1.4% in the plane and −1.2% along its normal", "values": {"valence_offset_eV": -0.42, "conduction_offset_eV": 0.88, "work_of_separation_J_per_m2": 0.47, "shortest_distance_across_A": 2.41, "interface_dipole_eV": 0.41, "alignment": "straddling (type I), with the lower conduction edge in CdSnAs₂ and the higher valence edge in CdSnAs₂"}, "standard_errors": {}, "definitions": {"valence_offset_eV": "The film's valence edge less the substrate's.", "conduction_offset_eV": "The film's conduction edge less the substrate's.", "work_of_separation_J_per_m2": "The energy to part the interface into two relaxed slabs, with the film still strained.", "shortest_distance_across_A": "The shortest distance between an atom of the substrate and one of the film.", "interface_dipole_eV": "How far joining raises the film's levels against the substrate's, from where a common vacuum level puts them."}, "search": ["the learned potential PET-MAD, with D3's dispersion, relaxed 32 placings, and has a work of separation of 0.49 J/m² for this one", "CdSnAs₂ ends, before relaxing and in one cell of its face, in As₂, Cd₂Sn₂ at 1.5 Å (the cut goes through a plane of As₄, and leaves it partly filled, with As₂)", "Ga₂Te₅ ends, before relaxing and in one cell of its face, in Ga, Te at 0.3 Å, Te₃ at 0.8 Å, Te at 1.3 Å"], "other_endings": [], "bonding": "shortest distance across 2.41 Å (Ga–As, the film's atom first); contacts within 1.17 times their covalent radii and 0.7 Å of both atoms' shortest: Ga–As 1.4 per nm² at 2.41–2.43 Å, Ga–Cd 0.7 per nm² at 2.53 Å, Te–As 3.4 per nm² at 2.63–2.73 Å, Te–Cd 2.0 per nm² at 2.86–3.04 Å", "structure": {"cell_A": [[-12.242, 0.0, 0.0], [-6.121, -11.989, 0.0], [0.0, 0.0, 60.48]], "symbols": "As As Cd Cd Sn Sn As As As As Cd Cd Sn Sn As As As As Cd Cd Sn Sn As As As As Cd Cd Sn Sn As As As As Cd Cd Sn Sn As As As As Cd Cd Sn Sn As As As As Cd Cd Sn Sn As As As As Cd Cd Sn Sn As As As As Cd Cd Sn Sn As As As As Cd Cd Sn Sn As As As As Cd Cd Sn Sn As As As As Cd Cd Sn Sn As As As As Cd Cd Sn Sn As As As As Cd Cd Sn Sn As As As As Cd Cd Sn Sn As As As As Cd Cd Sn Sn As As Ga Te Te Te Te Te Ga Ga Te Te Te Te Te Ga Ga Te Te Te Te Te Ga Ga Te Te Te Te Te Ga Ga Te Te Te Te Te Ga Ga Te Te Te Te Te Ga Ga Te Te Te Te Te Ga Ga Te Te Te Te Te Ga Ga Te Te Te Te Te Ga Ga Te Te Te Te Te Ga Ga Te Te Te Te Te Ga Ga Te Te Te Te Te Ga Ga Te Te Te Te Te Ga Ga Te Te Te Te Te Ga", "substrate_atoms": 128, "positions_from_the_learned_potential_A": [[-7.19, -11.44, 7.44], [-11.53, -1.16, 7.56], [-6.56, -9.6, 9.2], [-8.59, -5.19, 9.42], [-6.63, -3.07, 9.06], [-3.15, -0.24, 9.02], [-7.78, -1.48, 10.78], [-10.86, -4.36, 10.45], [-10.57, -10.45, 10.48], [-7.63, -7.48, 10.43], [-9.29, -3.07, 12.14], [-18.29, -11.92, 12.04], [-9.16, -8.94, 12.05], [-6.07, -6.0, 12.02], [-10.71, -7.49, 13.56], [-7.68, -10.49, 13.59], [-7.62, -4.5, 13.59], [-10.71, -1.5, 13.61], [-6.12, -8.99, 15.12], [-9.18, -5.99, 15.12], [-6.12, -3.0, 15.12], [-9.18, -11.99, 15.12], [-7.65, -1.5, 16.62], [-10.74, -4.5, 16.65], [-10.68, -10.49, 16.65], [-7.65, -7.49, 16.67], [-9.18, -3.0, 18.18], [-6.12, -11.99, 18.18], [-9.18, -8.99, 18.18], [-6.12, -5.99, 18.18], [-10.71, -7.49, 19.68], [-7.68, -10.49, 19.71], [-7.62, -4.5, 19.71], [-10.71, -1.5, 19.74], [-6.12, -8.99, 21.24], [-9.18, -5.99, 21.24], [-6.12, -3.0, 21.24], [-9.18, -11.99, 21.24], [-7.65, -1.5, 22.74], [-10.74, -4.5, 22.77], [-10.68, -10.49, 22.77], [-7.65, -7.49, 22.8], [-9.18, -3.0, 24.3], [-6.12, -11.99, 24.3], [-9.18, -8.99, 24.3], [-6.12, -5.99, 24.3], [-10.71, -7.49, 25.8], [-7.68, -10.49, 25.83], [-7.62, -4.5, 25.83], [-10.71, -1.5, 25.86], [-6.07, -9.03, 27.35], [-9.29, -5.89, 27.32], [-6.12, -2.98, 27.36], [-9.21, -11.97, 27.35], [-7.58, -1.4, 28.92], [-10.8, -4.48, 28.99], [-10.52, -10.26, 28.78], [-7.75, -7.49, 28.71], [-9.13, -3.0, 30.33], [-12.26, -11.55, 30.22], [-8.63, -9.29, 30.42], [-12.14, -6.27, 30.43], [-10.71, -8.18, 31.79], [-6.26, -4.22, 32.02], [-13.31, -11.44, 7.44], [-5.41, -1.16, 7.56], [-12.68, -9.6, 9.2], [-14.72, -5.19, 9.42], [-12.76, -3.07, 9.06], [-9.27, -0.24, 9.02], [-1.66, -1.48, 10.78], [-4.74, -4.36, 10.45], [-16.69, -10.45, 10.48], [-13.75, -7.48, 10.43], [-3.17, -3.07, 12.14], [-12.17, -11.92, 12.04], [-15.28, -8.94, 12.05], [-12.19, -6.0, 12.02], [-4.59, -7.49, 13.56], [-13.8, -10.49, 13.59], [-13.74, -4.5, 13.59], [-4.59, -1.5, 13.61], [-12.24, -8.99, 15.12], [-3.06, -5.99, 15.12], [-12.24, -3.0, 15.12], [-15.3, -11.99, 15.12], [-1.53, -1.5, 16.62], [-4.62, -4.5, 16.65], [-16.81, -10.49, 16.65], [-13.77, -7.49, 16.67], [-3.06, -3.0, 18.18], [-12.24, -11.99, 18.18], [-15.3, -8.99, 18.18], [-12.24, -5.99, 18.18], [-4.59, -7.49, 19.68], [-13.8, -10.49, 19.71], [-13.74, -4.5, 19.71], [-4.59, -1.5, 19.74], [-12.24, -8.99, 21.24], [-3.06, -5.99, 21.24], [-12.24, -3.0, 21.24], [-15.3, -11.99, 21.24], [-1.53, -1.5, 22.74], [-4.62, -4.5, 22.77], [-16.81, -10.49, 22.77], [-13.77, -7.49, 22.8], [-3.06, -3.0, 24.3], [-12.24, -11.99, 24.3], [-15.3, -8.99, 24.3], [-12.24, -5.99, 24.3], [-4.59, -7.49, 25.8], [-13.8, -10.49, 25.83], [-13.74, -4.5, 25.83], [-4.59, -1.5, 25.86], [-12.3, -8.92, 27.33], [-15.28, -6.0, 27.32], [-12.28, -2.95, 27.41], [-9.22, -0.02, 27.35], [-1.56, -1.39, 28.97], [-4.54, -4.43, 28.85], [-16.75, -10.49, 28.91], [-13.86, -7.52, 28.92], [-3.14, -2.86, 30.48], [-6.52, -11.41, 30.4], [-14.76, -9.55, 30.45], [-6.1, -6.14, 30.13], [-4.6, -7.99, 31.32], [-13.96, -4.78, 31.78], [-11.33, -11.27, 52.3], [-12.96, -9.45, 53.04], [-7.81, -5.55, 52.67], [-8.23, -8.98, 52.38], [-11.87, -5.73, 52.58], [-3.76, -7.33, 51.98], [-14.54, -11.16, 51.85], [-8.4, -4.96, 50.23], [-6.92, -8.75, 49.92], [-10.95, -10.68, 49.45], [-14.67, -7.74, 49.3], [-15.11, -10.66, 49.26], [-10.02, -6.61, 48.91], [-8.48, -10.47, 48.57], [-11.61, -9.99, 46.99], [-13.13, -7.82, 46.69], [-5.0, -9.73, 46.34], [-8.58, -6.77, 46.21], [-9.1, -9.79, 46.08], [-13.23, -11.7, 45.74], [-14.73, -9.53, 45.43], [-5.62, -9.05, 43.85], [-10.2, -0.89, 43.56], [-11.25, -8.78, 43.21], [-11.78, -11.82, 43.07], [-15.35, -8.85, 42.94], [-10.29, -4.77, 42.6], [-8.74, -8.59, 42.29], [-11.87, -8.11, 40.72], [-13.39, -5.94, 40.42], [-8.32, -1.85, 40.07], [-8.84, -4.88, 39.93], [-9.36, -7.91, 39.8], [-13.48, -9.82, 39.46], [-14.99, -7.65, 39.15], [-8.91, -1.23, 37.54], [-16.47, -10.99, 37.25], [-11.48, -6.97, 37.04], [-12.0, -10.06, 36.9], [-6.38, -1.03, 36.68], [-7.41, -8.99, 36.4], [-9.04, -6.99, 36.06], [-12.25, -6.44, 34.6], [-10.53, -10.25, 34.21], [-8.31, -0.38, 33.53], [-8.56, -3.15, 33.11], [-9.77, -6.35, 33.44], [-13.81, -8.29, 33.66], [-11.95, -11.96, 32.71], [-14.39, -5.28, 52.3], [-3.78, -3.46, 53.04], [-16.99, -11.55, 52.67], [-11.29, -2.99, 52.38], [-8.81, -11.72, 52.58], [-6.82, -1.34, 51.98], [-5.36, -5.16, 51.85], [-17.58, -10.95, 50.23], [-9.98, -2.75, 49.92], [-14.01, -4.69, 49.45], [-5.49, -1.75, 49.3], [-5.93, -4.66, 49.26], [-0.84, -0.62, 48.91], [-11.54, -4.48, 48.57], [-2.43, -4.0, 46.99], [-3.95, -1.83, 46.69], [-8.06, -3.73, 46.34], [-11.65, -0.77, 46.21], [-12.16, -3.79, 46.08], [-4.04, -5.71, 45.74], [-5.55, -3.54, 45.43], [-8.68, -3.06, 43.85], [-7.14, -6.88, 43.56], [-2.07, -2.79, 43.21], [-14.84, -5.83, 43.07], [-6.17, -2.85, 42.94], [-7.23, -10.76, 42.6], [-11.8, -2.6, 42.29], [-2.69, -2.11, 40.72], [-10.33, -11.93, 40.42], [-5.26, -7.84, 40.07], [-5.78, -10.88, 39.93], [-12.42, -1.91, 39.8], [-4.3, -3.83, 39.46], [-5.81, -1.65, 39.15], [-5.93, -7.16, 37.61], [-7.51, -5.06, 37.17], [-2.14, -0.87, 36.78], [-2.88, -3.89, 36.89], [-15.66, -6.87, 36.71], [-10.43, -2.89, 36.22], [-11.86, -0.75, 35.95], [-2.64, -0.21, 34.28], [-13.18, -4.03, 34.18], [-5.32, -5.63, 34.05], [-5.99, -8.5, 33.63], [-6.31, -11.71, 33.38], [-4.1, -2.0, 33.04], [-15.4, -6.55, 32.6]], "relaxed_positions_A": [[-7.19, -11.44, 7.44], [-11.53, -1.16, 7.56], [-6.56, -9.6, 9.2], [-8.59, -5.19, 9.42], [-6.63, -3.07, 9.06], [-3.15, -0.24, 9.02], [-7.78, -1.48, 10.78], [-10.86, -4.36, 10.45], [-10.57, -10.45, 10.48], [-7.63, -7.48, 10.43], [-9.29, -3.07, 12.14], [-18.29, -11.92, 12.04], [-9.16, -8.94, 12.05], [-6.07, -6.0, 12.02], [-10.71, -7.49, 13.56], [-7.68, -10.49, 13.59], [-7.62, -4.5, 13.59], [-10.71, -1.5, 13.61], [-6.12, -8.99, 15.12], [-9.18, -5.99, 15.12], [-6.12, -3.0, 15.12], [-9.18, -11.99, 15.12], [-7.65, -1.5, 16.62], [-10.74, -4.5, 16.65], [-10.68, -10.49, 16.65], [-7.65, -7.49, 16.67], [-9.18, -3.0, 18.18], [-6.12, -11.99, 18.18], [-9.18, -8.99, 18.18], [-6.12, -5.99, 18.18], [-10.71, -7.49, 19.68], [-7.68, -10.49, 19.71], [-7.62, -4.5, 19.71], [-10.71, -1.5, 19.74], [-6.12, -8.99, 21.24], [-9.18, -5.99, 21.24], [-6.12, -3.0, 21.24], [-9.18, -11.99, 21.24], [-7.65, -1.5, 22.74], [-10.74, -4.5, 22.77], [-10.68, -10.49, 22.77], [-7.65, -7.49, 22.8], [-9.18, -3.0, 24.3], [-6.12, -11.99, 24.3], [-9.18, -8.99, 24.3], [-6.12, -5.99, 24.3], [-10.71, -7.49, 25.8], [-7.68, -10.49, 25.83], [-7.62, -4.5, 25.83], [-10.71, -1.5, 25.86], [-6.1, -8.99, 27.36], [-9.29, -5.89, 27.34], [-6.13, -2.97, 27.36], [-9.21, -11.97, 27.34], [-7.58, -1.38, 28.91], [-10.82, -4.47, 28.98], [-10.49, -10.23, 28.74], [-7.8, -7.51, 28.77], [-9.16, -2.96, 30.3], [-12.17, -11.56, 30.18], [-8.63, -9.37, 30.47], [-12.1, -6.29, 30.45], [-10.74, -8.29, 31.85], [-6.31, -4.16, 31.99], [-13.31, -11.44, 7.44], [-5.41, -1.16, 7.56], [-12.68, -9.6, 9.2], [-14.72, -5.19, 9.42], [-12.76, -3.07, 9.06], [-9.27, -0.24, 9.02], [-1.66, -1.48, 10.78], [-4.74, -4.36, 10.45], [-16.69, -10.45, 10.48], [-13.75, -7.48, 10.43], [-3.17, -3.07, 12.14], [-12.17, -11.92, 12.04], [-15.28, -8.94, 12.05], [-12.19, -6.0, 12.02], [-4.59, -7.49, 13.56], [-13.8, -10.49, 13.59], [-13.74, -4.5, 13.59], [-4.59, -1.5, 13.61], [-12.24, -8.99, 15.12], [-3.06, -5.99, 15.12], [-12.24, -3.0, 15.12], [-15.3, -11.99, 15.12], [-1.53, -1.5, 16.62], [-4.62, -4.5, 16.65], [-16.81, -10.49, 16.65], [-13.77, -7.49, 16.67], [-3.06, -3.0, 18.18], [-12.24, -11.99, 18.18], [-15.3, -8.99, 18.18], [-12.24, -5.99, 18.18], [-4.59, -7.49, 19.68], [-13.8, -10.49, 19.71], [-13.74, -4.5, 19.71], [-4.59, -1.5, 19.74], [-12.24, -8.99, 21.24], [-3.06, -5.99, 21.24], [-12.24, -3.0, 21.24], [-15.3, -11.99, 21.24], [-1.53, -1.5, 22.74], [-4.62, -4.5, 22.77], [-16.81, -10.49, 22.77], [-13.77, -7.49, 22.8], [-3.06, -3.0, 24.3], [-12.24, -11.99, 24.3], [-15.3, -8.99, 24.3], [-12.24, -5.99, 24.3], [-4.59, -7.49, 25.8], [-13.8, -10.49, 25.83], [-13.74, -4.5, 25.83], [-4.59, -1.5, 25.86], [-12.33, -8.89, 27.34], [-15.27, -6.01, 27.35], [-12.28, -2.94, 27.4], [-9.24, 0.0, 27.36], [-1.56, -1.4, 28.96], [-4.55, -4.42, 28.86], [-16.73, -10.45, 28.91], [-13.86, -7.52, 28.97], [-3.16, -2.82, 30.52], [-6.48, -11.43, 30.36], [-14.72, -9.57, 30.49], [-6.12, -6.12, 30.12], [-4.58, -7.95, 31.3], [-13.91, -4.75, 31.76], [-11.32, -11.29, 52.3], [-12.95, -9.47, 53.04], [-7.8, -5.57, 52.67], [-8.22, -9.0, 52.38], [-11.86, -5.74, 52.58], [-3.76, -7.35, 51.98], [-14.53, -11.17, 51.85], [-8.39, -4.97, 50.23], [-6.91, -8.76, 49.92], [-10.95, -10.7, 49.45], [-14.66, -7.76, 49.29], [-15.1, -10.67, 49.26], [-10.01, -6.63, 48.91], [-8.47, -10.49, 48.57], [-11.6, -10.01, 46.99], [-13.12, -7.84, 46.69], [-4.99, -9.74, 46.34], [-8.58, -6.79, 46.21], [-9.09, -9.81, 46.08], [-13.22, -11.72, 45.74], [-14.73, -9.55, 45.43], [-5.61, -9.07, 43.85], [-10.19, -0.9, 43.55], [-11.24, -8.8, 43.2], [-11.77, -11.84, 43.07], [-15.34, -8.87, 42.94], [-10.29, -4.79, 42.6], [-8.73, -8.61, 42.29], [-11.86, -8.13, 40.71], [-13.38, -5.96, 40.42], [-8.31, -1.86, 40.06], [-8.84, -4.9, 39.93], [-9.35, -7.92, 39.8], [-13.48, -9.84, 39.46], [-14.99, -7.67, 39.15], [-8.9, -1.23, 37.54], [-16.47, -11.0, 37.25], [-11.48, -6.99, 37.02], [-11.99, -10.07, 36.91], [-6.36, -1.02, 36.67], [-7.41, -9.0, 36.4], [-9.03, -7.0, 36.05], [-12.23, -6.43, 34.58], [-10.51, -10.26, 34.23], [-8.31, -0.46, 33.53], [-8.62, -3.22, 33.1], [-9.75, -6.4, 33.41], [-13.82, -8.26, 33.67], [-11.94, -11.97, 32.67], [-14.38, -5.3, 52.3], [-3.77, -3.48, 53.04], [-16.99, -11.56, 52.67], [-11.28, -3.0, 52.38], [-8.8, -11.74, 52.58], [-6.82, -1.36, 51.98], [-5.35, -5.18, 51.85], [-17.57, -10.97, 50.23], [-9.98, -2.77, 49.92], [-14.01, -4.7, 49.45], [-5.48, -1.76, 49.29], [-5.92, -4.68, 49.26], [-0.83, -0.63, 48.91], [-11.53, -4.5, 48.57], [-2.42, -4.02, 46.99], [-3.94, -1.85, 46.69], [-8.05, -3.75, 46.34], [-11.64, -0.79, 46.21], [-12.15, -3.81, 46.08], [-4.03, -5.73, 45.74], [-5.54, -3.55, 45.43], [-8.67, -3.07, 43.85], [-7.13, -6.9, 43.55], [-2.06, -2.81, 43.2], [-14.83, -5.84, 43.07], [-6.16, -2.87, 42.94], [-7.22, -10.78, 42.6], [-11.79, -2.61, 42.29], [-2.68, -2.13, 40.71], [-10.32, -11.95, 40.42], [-5.25, -7.86, 40.06], [-5.78, -10.9, 39.93], [-12.41, -1.93, 39.8], [-4.29, -3.84, 39.46], [-5.8, -1.67, 39.15], [-5.92, -7.18, 37.6], [-7.51, -5.08, 37.2], [-2.13, -0.9, 36.78], [-2.87, -3.9, 36.88], [-15.65, -6.87, 36.72], [-10.44, -2.91, 36.25], [-11.85, -0.76, 35.92], [-2.62, -0.21, 34.27], [-13.16, -4.02, 34.17], [-5.33, -5.58, 34.03], [-5.97, -8.42, 33.57], [-6.3, -11.7, 33.39], [-4.09, -2.03, 33.1], [-15.38, -6.5, 32.58]], "largest_force_eV_per_A": 0.046}, "notes_on_the_results": {"known_limit": "Our DFT code often warns that a k-mesh, which is shifted off Γ, lacks the crystal's symmetry. For 107 bulk crystals with that warning, the HSE06 gaps were within 0.1 eV of VASP's. Its effect on the slabs is untested. ", "warnings": ["CdSnAs₂'s bare levels, and so the dipole, are those of its partly filled plane, and may be far from a real surface's. So may the line-up, where the crystals hardly bond.", "r²SCAN inverts CdSnAs₂'s bands, at least with spin–orbit coupling, so its shifts are those of its p and s levels at Γ, which were told apart once beforehand. Its edges are less sure for that.", "The joined cell has rearranged, moving an atom of As in CdSnAs₂ by 1.4 Å, and another search could end elsewhere.", "The crystals have begun to react or mix, and the values include that. These atoms have lost at least half of their shortest bonds to their own crystal, and are bonded to the other: 1 As of CdSnAs₂ (from Cd to Te)."]}, "run_times": ["structure search with the learned potential PET-MAD and D3 (226 atoms): 695 s on 16 vCPUs (AMD EPYC).", "r²SCAN+rVV10 potentials and edges of a bulk crystal in our DFT code, 2 runs (7 to 8 atoms): 7 s each on 16 vCPUs (AMD EPYC, Intel Xeon).", "HSE06 band edges of a bulk crystal in our DFT code, 2 runs (7 to 8 atoms): 8 to 13 s each on 16 vCPUs (AMD EPYC).", "r²SCAN+rVV10 relaxation of a slab in our DFT code (226 atoms): 898 s on 60 vCPUs (Intel Xeon).", "r²SCAN+rVV10 single point of a slab in our DFT code (226 atoms): 397 s on 60 vCPUs (Intel Xeon).", "r²SCAN+rVV10 relaxation of a slab in our DFT code, 2 runs (98 to 128 atoms): 151 to 500 s each on 16 vCPUs (Intel Xeon).", "r²SCAN+rVV10 single point of a slab in our DFT code, 2 runs (98 to 128 atoms): 108 to 140 s each on 16 vCPUs (Intel Xeon).", "r²SCAN+rVV10 relaxation of a slab in our DFT code, with no result as it stopped with an error, 2 runs: 285 to 302 s each on 16 vCPUs (Intel Xeon).", "r²SCAN+rVV10 single point of a slab in our DFT code, with no result as it stopped with an error, 2 runs: 508 to 509 s each on 16 vCPUs (Intel Xeon)."]}